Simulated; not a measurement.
{"film": "amorphous Ga–Zn oxide (Ga:Zn = 5:1)", "defect": "one H in an oxygen vacancy", "series": "Single H atoms in oxygen vacancies in amorphous Ga–Zn oxide (Ga:Zn = 5:1), from site to site", "method": "Plane-wave PAW DFT in our DFT code, at the one k-point (¼, ¼, ¼) and at the film's own fixed lattice. r²SCAN found the structures, with the middle of a smooth cutoff at 330 eV in the searches and then at 540 eV. HSE06, DD-PBE0 and HISS are single points at those structures, at 510 eV. DD-PBE0 has 1/ε∞ = 0.309 of exact exchange, by the film's calculated ε∞, and HISS is a double range-separated hybrid. An even number of electrons was relaxed without spin, and then tested for a lower magnetic state in r²SCAN, but in the hybrids only at saddles with a narrow gap. \"HSE06, relaxed\" is no single point, but has each structure converged again in HSE06. At each charge DFT relaxed starting structures about the site, and for a full shell that stayed there a learned potential proposed more. The lowest form at the site was taken, which needn't be the lowest in the cell. Where hops were searched, it then settled, step by step, into any lower minimum that it reaches with its electrons kept, either over less than 0.2 eV or, if that minimum is no hop away, by a way no higher than its lowest hop. Values are for the settled form unless they say otherwise. Only forms with the H on metal were searched, and a hydroxyl beside trapped electrons may lie lower. Further electrons count as the defect's if a metal within 4.2 Å of the H has a good share of them, so their trap may be a new bond beside it. Some starts at −1 moved metals or an O by 1 to 3 Å to make room for one, and how fast such a form arises is unknown. The learned potential followed up only the first round of those starts, and only where that gave a new or lower form. A hop moves an O or H by over 1.5 Å to another site, or changes what an H is bonded to. It keeps any trapped electrons at every minimum and saddle on its way, and in r²SCAN has a barrier back of at least 0.15 eV. Its barrier is r²SCAN's highest saddle over the start, with no zero-point energy or correction for images. Where it has several, those within 0.1 eV of that one were tested too, and some lower ones, as where its prefactor is large. Its rate adds the waiting time over any of them that lengthens the wait by a quarter or more in some method. An untested one may still be the slowest. A rate is along that one way, and counts no time in any minimum but the start. A hop's end may fall further. A single hop may be undone, so these aren't the activation energies of diffusion. Climbing-image nudged elastic bands (NEBs) ran towards the likeliest neighbouring minima. A saddle was sought at each hump, and any that converged was relaxed down both sides, until saddles, or NEBs with no hump, joined the two ends, or a few rounds had run. The lowest hops found are given, with each sort of end in turn. Rates are from harmonic transition-state theory with quantum modes and no thermal expansion, times Skodje and Truhlar's tunnelling factor for a parabolic barrier. A prefactor is one saddle's rate divided by exp(−barrier/kT), so it includes the zero-point energy, which the barrier leaves out. Every method's rate has r²SCAN's prefactor, in which any other mode within 15 cm⁻¹ of zero counts as 15. The modes are the whole cell's, at the lower cutoff. Structures and charges are r²SCAN's. In, Ga and Zn count as bonded to O within 2.65, 2.35 and 2.5 Å, and to H within 2.45, 2.2 and 2.25. A bond to O is broken or made if it passes that by 0.15 Å on both sides. Coordinates are in Å from the O, the vacant site, the H or the middle of two H.", "film's_making": "The film is modelled by 8 cubic, periodic and stoichiometric cells of 174 atoms, with no surface and no hydrogen of their own. A learned potential cooled each from a melt, at 10 K/ps from 1,900 to 700 K, at no pressure. r²SCAN relaxed the cells to zero pressure, though a cube keeps a shear stress of about 1 GPa, and aged them: it put a vacancy (neutral, and +2) or a proton at each O, or a hydride beside each metal atom, relaxed, undid that and relaxed again, and kept any form that was over 0.04 eV lower with no O–O or metal–metal bond. A wider search can still find lower ones. A sputtered or ALD film isn't made so, and its structure may differ.", "known_errors": "At 34 sites r²SCAN's search was repeated with twice the effort and another seed. Of their 50 lowest barriers, 37 stayed within 0.05 eV. The rest moved by a median of 24%, and three several-fold, mostly as the defect began in another form. At the full cutoff and with opposite finite differences, 12 hops' r²SCAN prefactors moved by 0.08 of a decade (root mean square; 20%), but the harmonic approximation itself wasn't tested. Converged again in cells eight times as large, in r²SCAN at the lower cutoff, 61 barriers moved by 0.10 eV (root mean square; 12% of their mean), and most where the defect rearranges the film widely. Nine more had saddles whose filled level lay over r²SCAN's conduction edge or within 0.3 eV of it, and at least four of those ionised. Even with their electrons kept at the defect, the nine fell by 25% on average (17% in HSE06 at those structures), and two by over 75%. At the same structures, 31 r²SCAN barriers differed in VASP by 0.05 eV (root mean square; 6%). Against the RPA at the same structures, 36 barriers of defects with H were on average 12% lower in r²SCAN, and 7 to 8% in HSE06 and DD-PBE0, while HISS's scattered by 12%. For 24 of bare vacancies, the root mean square difference was 5% in HSE06 and DD-PBE0, 10% in r²SCAN and 14% in HISS.", "lab_check": "We found no measured barrier or rate that is known to be this defect's, so these values are unchecked. Models of films' anneals and transistors' drift that were built on like calculations have missed their tests against measurements.", "cell": {"atoms": "Ga60 Zn12 O102", "side_Å": 12.83, "film's_density_g/cm³": 5.2}, "site": "cell 3, site 145 (Ga3), an O that was chosen at random, apart from its cell's others", "charges": [{"charge": "+1", "start": {"vacant_O_site_in_the_perfect_film": {"its_metals_(and_how_many_O_each_has)": "Ga at 1.82 Å (4 O), Ga at 1.84 Å (4 O), Ga at 1.95 Å (5 O)", "Bader_charge_e": -1.33, "electron's_potential_energy_over_the_mean_at_O_eV": -0.14}, "hydrogen_is": "H on metal", "hydrogen": [{"nearest_O_Å": 2.485, "its_metals": "Ga at 1.55 Å (3 O)", "Bader_charge_e": -0.37}]}, "search": "93 relaxations at neighbouring places, 49 NEBs and 53 saddles", "hops": [{"hop": "from H on metal to a hydroxyl", "saddles_on_the_way": 2, "at_the_highest": "a rearrangement on the way", "H_moves_Å": [1.96], "film's_change": {"furthest_move": "O by 1.31 Å", "move_over_0.5_Å": "7 O, 1 Ga and 3 Zn", "bonds_broken": "3 Ga–O and 3 Zn–O", "bonds_made": "3 Ga–O and 4 Zn–O"}, "saddle": {"its_unstable_mode_moves_most": "O", "hydrogen": [{"nearest_O_Å": 0.982, "next_O_Å": 2.65, "between_those_O_Å": 2.86, "nearest_O's_metals": "Ga at 1.89 Å (4 O), Ga at 2.00 Å (5 O), Zn at 2.28 Å (4 O)", "Bader_charge_e": 0.55}], "moving_O's_metals": "Ga at 1.83 Å (4 O), Ga at 1.94 Å (4 O)", "atoms_within_3.5_Å_of_the_moving_O_xyz": "O 0.00 0.00 0.00; Ga 0.60 -1.72 0.15; Ga -0.71 1.30 1.25; Ga 1.55 1.81 -0.69; Ga -2.45 -0.35 0.66; O 1.00 2.19 1.02; O -0.01 -2.60 -1.39; O 0.22 2.33 -1.89; O 2.82 0.51 -1.18; O 2.44 -2.00 0.34; O -1.74 2.65 0.23; O 0.21 -2.71 1.64; O -2.40 -2.24 0.38; O -0.40 -0.51 3.30", "imaginary_wavenumber_cm⁻¹": 99}, "end": {"hydrogen_is": "a hydroxyl", "hydrogen": [{"nearest_O_Å": 0.985, "next_O_Å": 1.77, "between_those_O_Å": 2.71, "nearest_O's_metals": "Zn at 1.93 Å (4 O), Ga at 1.97 Å (3 O)", "Bader_charge_e": 0.61}], "trapped_electrons": {"of_the_highest_filled_level": "Ga with 3 O has 22% (and gains 0.69 e), Ga with 4 O has 16% (and gains 0.51 e)", "closest_of_those_metals": "Ga–Ga at 2.47 Å, against 2.72 in the perfect film"}}, "end_over_the_start_eV": {"r²SCAN": -0.09, "HSE06": -0.11, "DD-PBE0": -0.05, "HISS": 0.07, "HSE06, relaxed": -0.11}, "barrier_eV": {"r²SCAN": 0.81, "HSE06": 0.82, "DD-PBE0": 0.9, "HISS": 1.03, "HSE06, relaxed": 0.82}, "barrier's_range_across_methods": {"eV": 0.22, "percent_of_their_mean": 25}, "zero-point_change_eV": 0.04, "other_saddles_that_slow_it": [{"over_r²SCAN's_highest_eV": {"r²SCAN": -0.01, "HSE06": 0.07, "DD-PBE0": 0.09, "HISS": 0.12}, "imaginary_wavenumber_cm⁻¹": 960, "zero-point_change_eV": -0.11, "prefactor_THz": {"100 °C": 270.0, "250 °C": 140.0, "400 °C": 110.0}}], "rates": {"100 °C": {"prefactor_THz": 4.8, "log10_of_the_rate_per_second": {"r²SCAN": 1.8, "HSE06": 1.5, "DD-PBE0": 0.4, "HISS": -1.5, "HSE06, relaxed": 1.5}, "range_in_decades": 3.3, "H's_rate_over_D's": 0.5}, "250 °C": {"prefactor_THz": 9.2, "log10_of_the_rate_per_second": {"r²SCAN": 5.2, "HSE06": 4.9, "DD-PBE0": 4.1, "HISS": 2.8, "HSE06, relaxed": 4.9}, "range_in_decades": 2.4, "H's_rate_over_D's": 0.6}, "400 °C": {"prefactor_THz": 13.0, "log10_of_the_rate_per_second": {"r²SCAN": 7.0, "HSE06": 6.8, "DD-PBE0": 6.2, "HISS": 5.1, "HSE06, relaxed": 6.8}, "range_in_decades": 1.9, "H's_rate_over_D's": 0.8}}, "notes": ["Its rates, and H's over D's (in r²SCAN), count the other saddle given too, while the barrier and the prefactor beside them are those of r²SCAN's highest alone. A height over it is from single points at both saddles, as the search left them, with spin tested only at a narrow gap. Relaxed HSE06 takes HSE06's."]}, {"hop": "from H on metal to a hydroxyl", "saddles_on_the_way": 1, "H_moves_Å": [2.4], "film's_change": {"furthest_move": "O by 0.93 Å", "move_over_0.5_Å": "5 O and 2 Ga", "bonds_broken": "3 Ga–O and 1 Zn–O", "bonds_made": "1 Ga–O and 2 Zn–O"}, "saddle": {"its_unstable_mode_moves_most": "H", "hydrogen": [{"nearest_O_Å": 1.315, "next_O_Å": 2.65, "between_those_O_Å": 3.42, "nearest_O's_metals": "Ga at 1.80 Å (4 O), Ga at 1.82 Å (4 O)", "its_metals": "Ga at 1.80 Å (3 O)", "Bader_charge_e": 0.18}], "atoms_within_3.5_Å_of_the_moving_H_xyz": "H 0.00 0.00 0.00; O 0.81 -0.22 1.02; Ga -0.76 -0.05 -1.64; Ga 0.91 1.35 1.90; Ga 1.02 1.92 -1.38; O 1.20 0.33 -2.34; O 1.01 2.49 0.44; Ga 1.85 -1.70 1.11; O -1.81 -2.05 0.72; O -0.78 -1.90 -2.09; O 1.80 -2.21 -0.76; O -2.90 0.74 0.67; O -0.71 1.70 2.79; Ga 2.13 -1.28 -2.30; Ga -2.20 2.02 1.72; Ga -3.02 -0.90 1.51", "imaginary_wavenumber_cm⁻¹": 1172}, "end": {"hydrogen_is": "a hydroxyl", "hydrogen": [{"nearest_O_Å": 1.019, "next_O_Å": 1.62, "between_those_O_Å": 2.63, "nearest_O's_metals": "Ga at 1.83 Å (4 O), Ga at 1.86 Å (5 O)", "Bader_charge_e": 0.66}], "trapped_electrons": {"of_the_highest_filled_level": "Ga with 2 O has 24% (and gains 0.89 e), Ga with 4 O has 12% (and gains 0.40 e)", "closest_of_those_metals": "Ga–Ga at 2.53 Å, against 2.72 in the perfect film"}}, "end_over_the_start_eV": {"r²SCAN": 0.12, "HSE06": 0.11, "DD-PBE0": 0.19, "HISS": 0.28}, "barrier_eV": {"r²SCAN": 0.93, "HSE06": 1.01, "DD-PBE0": 1.11, "HISS": 1.27, "HSE06, relaxed": 1.02}, "barrier's_range_across_methods": {"eV": 0.34, "percent_of_their_mean": 32}, "zero-point_change_eV": -0.11, "rates": {"100 °C": {"prefactor_THz": 690.0, "log10_of_the_rate_per_second": {"r²SCAN": 2.2, "HSE06": 1.2, "DD-PBE0": -0.2, "HISS": -2.4, "HSE06, relaxed": 1.1}, "range_in_decades": 4.6, "H's_rate_over_D's": 3.7}, "250 °C": {"prefactor_THz": 200.0, "log10_of_the_rate_per_second": {"r²SCAN": 5.3, "HSE06": 4.5, "DD-PBE0": 3.6, "HISS": 2.0, "HSE06, relaxed": 4.5}, "range_in_decades": 3.3, "H's_rate_over_D's": 2.3}, "400 °C": {"prefactor_THz": 120.0, "log10_of_the_rate_per_second": {"r²SCAN": 7.1, "HSE06": 6.5, "DD-PBE0": 5.7, "HISS": 4.6, "HSE06, relaxed": 6.5}, "range_in_decades": 2.5, "H's_rate_over_D's": 1.9}}, "notes": ["At the end, relaxing in HSE06 led to another structure, with a move of 0.6 Å, so that has no value."]}, {"hop": "H moves among the metals", "saddles_on_the_way": 3, "H_moves_Å": [3.33], "film's_change": {"furthest_move": "Ga by 1.52 Å", "move_over_0.5_Å": "3 Ga, 4 O and 1 Zn", "bonds_broken": "1 Ga–O and 1 Zn–O", "bonds_made": "2 Ga–O"}, "saddle": {"its_unstable_mode_moves_most": "H", "hydrogen": [{"nearest_O_Å": 2.551, "its_metals": "Zn at 1.63 Å (4 O)", "Bader_charge_e": -0.43}], "atoms_within_3.5_Å_of_the_moving_H_xyz": "H 0.00 0.00 0.00; Zn 0.41 1.47 -0.59; Zn -2.17 0.08 -0.93; O 1.63 0.41 -1.92; Ga 2.26 -0.92 -0.84; O -2.21 1.29 0.68; O -1.13 -1.30 -2.23; Zn -1.81 0.20 2.22; Ga 0.08 -0.16 -2.88; O 1.91 -2.52 0.18; O -0.08 3.16 0.28; O -0.11 0.08 3.17; O -0.30 1.71 -2.70; O 2.59 2.20 0.31; O -3.24 -1.26 -0.04", "imaginary_wavenumber_cm⁻¹": 247}, "end": {"hydrogen_is": "H on metal", "hydrogen": [{"nearest_O_Å": 2.509, "its_metals": "Zn at 1.68 Å (3 O), Zn at 1.69 Å (4 O)", "Bader_charge_e": -0.43}]}, "end_over_the_start_eV": {"r²SCAN": 1.2, "HSE06": 1.23, "DD-PBE0": 1.21, "HISS": 1.23, "HSE06, relaxed": 1.23}, "barrier_eV": {"r²SCAN": 1.4, "HSE06": 1.44, "DD-PBE0": 1.45, "HISS": 1.53, "HSE06, relaxed": 1.44}, "barrier's_range_across_methods": {"eV": 0.13, "percent_of_their_mean": 9}, "zero-point_change_eV": -0.03, "rates": {"100 °C": {"prefactor_THz": 4.3, "log10_of_the_rate_per_second": {"r²SCAN": -6.3, "HSE06": -6.8, "DD-PBE0": -7.0, "HISS": -8.0, "HSE06, relaxed": -6.9}, "range_in_decades": 1.7, "H's_rate_over_D's": 1.6}, "250 °C": {"prefactor_THz": 3.4, "log10_of_the_rate_per_second": {"r²SCAN": -1.0, "HSE06": -1.4, "DD-PBE0": -1.5, "HISS": -2.2, "HSE06, relaxed": -1.4}, "range_in_decades": 1.2, "H's_rate_over_D's": 1.4}, "400 °C": {"prefactor_THz": 3.0, "log10_of_the_rate_per_second": {"r²SCAN": 2.0, "HSE06": 1.7, "DD-PBE0": 1.6, "HISS": 1.0, "HSE06, relaxed": 1.7}, "range_in_decades": 0.9, "H's_rate_over_D's": 1.3}}}]}], "note_on_the_runs": "A run of rough relaxations has up to four, with the time of all and the steps of the longest.", "run_times": ["rough r²SCAN relaxations of a search, in our DFT code, 40 runs (174 atoms): 393 to 2,051 s each on 4 vCPUs (AMD EPYC, Intel Xeon).", "rough r²SCAN bands, with their saddles and descents, in our DFT code, 16 runs (174 atoms): 699 to 5,670 s each on 4 vCPUs (AMD EPYC, Intel Xeon).", "rough r²SCAN bands, with their saddles and descents, in our DFT code, 25 runs (174 atoms): 265 to 3,862 s each on 8 vCPUs (AMD EPYC, AMD EPYC 9755, Intel Xeon).", "rough r²SCAN bands, with their saddles and descents, in our DFT code, 8 runs (174 atoms): 20 to 132 s each on one H100.", "r²SCAN saddle search and single point, in our DFT code, 3 runs (174 atoms): 14 to 17 s each on one H100.", "single points in HSE06, DD-PBE0, HISS, with the search for lower states, in our DFT code, 6 runs (174 atoms): 37 to 76 s each on one H100.", "HSE06 saddle search and single point, in our DFT code, 3 runs (174 atoms): 23 to 26 s each on one H100.", "r²SCAN relaxation and single point, in our DFT code, 3 runs (174 atoms): 13 s each on one H100.", "HSE06 relaxation and single point, in our DFT code, 3 runs (174 atoms): 20 to 27 s each on one H100.", "the whole cell's rough r²SCAN force constants, by finite differences, in our DFT code, 5 runs (174 atoms): 168 to 192 s each on one H100.", "single points in r²SCAN, HSE06, DD-PBE0, HISS, with the search for lower states, in our DFT code, 2 runs (174 atoms): 40 s each on one H100."]}